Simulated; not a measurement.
{"series": "Wet etching by H₃O⁺ (hydrolysis), with 3 further water molecules: M(OH)₃–M′H₃", "what_changes": "the elements M and M′", "about": "These values are gathered from the members' own records, and the series may have further members that aren't given here. A pair of members is compared in the methods that have both. The methods disagree on it if two put it in opposite orders, each by more than any stated margin, and it's otherwise too close to tell if one is within that margin. Signs are counted likewise. A percentage is null where the mean size is within the margin. Agreement between methods doesn't show that they're right.", "quantities": [{"quantity": "the free-energy barrier at 25 °C, in kJ/mol, as the largest rise from the separate reactants, their complex or an intermediate", "methods_and_checks": ["Each cluster is a free molecule, whose name gives the bond that breaks after a dash, or as atoms 1 and 2 of its SMILES, and one step's rate isn't a film's etch rate. The functionals' values are def2-TZVPD single points by PySCF 2.15.1, in SMD water unless another continuum is named, on B3LYP-D4's structures, which a learned potential proposed, and with B3LYP-D4's vibrations. Any CCSD(T) is Psi4 1.11's DLPNO, with MP2's correction to the basis limit and ωB97M-V's solvation. The separate reactants are the cluster alone, and the etchant with its waters, each at 1 mol/L but for water, which is pure. Every method's barrier is along the path whose top is the lowest found by ωB97M-V, though it may start from a minimum beside that path, and every method's highest free energy is on that same path, which needn't be the lowest by the other methods. These calculations missed their check against measurements. ωB97M-V's barriers are 13 kJ/mol (17%) off on average for molecules in water, and order 49 of 53 clearly different pairs rightly, but its differences are about as far off as the measured ones are large. Against films' etch rates it's 27 kJ/mol (30%) off for Si, Ge and their compounds, and 44 (54%) too low for metals' oxides. It orders only 24 of 35 clear pairs of films rightly, and wrongly makes nitride faster than silica in dilute HF, and Ge slower than Si in H₂O₂.", "H₃O⁺ has to stay beside the bond, and one of its own few waters attacks, so its barrier is probably higher than in a bath. ", "Water's own path also runs in such a bath, so a barrier above water's doesn't mean that this etchant slows the step."], "members": [{"member": "Si(OH)₃–SiH₃", "note": "Associative.", "PBE0-D3(BJ)": 138.2, "r²SCAN-D4": 135.2, "LC-ωPBE-D3(BJ)": 156.0, "CCSD(T)": 154.0, "ωB97M-V in C-PCM": 158.2}, {"member": "Si(OH)₃–GeH₃", "note": "Associative.", "PBE0-D3(BJ)": 123.5, "r²SCAN-D4": 117.4, "LC-ωPBE-D3(BJ)": 141.4, "ωB97M-V in C-PCM": 141.5}, {"member": "Ge(OH)₃–SiH₃", "note": "Dissociative.", "ωB97M-V": 231.9, "PBE0-D3(BJ)": 220.7, "r²SCAN-D4": 208.5, "LC-ωPBE-D3(BJ)": 237.6, "ωB97M-V in C-PCM": 229.7}, {"member": "Ge(OH)₃–GeH₃", "note": "Associative.", "ωB97M-V": 208.1, "PBE0-D3(BJ)": 201.0, "r²SCAN-D4": 195.0, "LC-ωPBE-D3(BJ)": 222.9, "ωB97M-V in C-PCM": 235.2}]}, {"quantity": "the path's highest free energy above the separate reactants at 25 °C, in kJ/mol", "methods_and_checks": ["Each cluster is a free molecule, whose name gives the bond that breaks after a dash, or as atoms 1 and 2 of its SMILES, and one step's rate isn't a film's etch rate. The functionals' values are def2-TZVPD single points by PySCF 2.15.1, in SMD water unless another continuum is named, on B3LYP-D4's structures, which a learned potential proposed, and with B3LYP-D4's vibrations. Any CCSD(T) is Psi4 1.11's DLPNO, with MP2's correction to the basis limit and ωB97M-V's solvation. The separate reactants are the cluster alone, and the etchant with its waters, each at 1 mol/L but for water, which is pure. Every method's barrier is along the path whose top is the lowest found by ωB97M-V, though it may start from a minimum beside that path, and every method's highest free energy is on that same path, which needn't be the lowest by the other methods. These calculations missed their check against measurements. ωB97M-V's barriers are 13 kJ/mol (17%) off on average for molecules in water, and order 49 of 53 clearly different pairs rightly, but its differences are about as far off as the measured ones are large. Against films' etch rates it's 27 kJ/mol (30%) off for Si, Ge and their compounds, and 44 (54%) too low for metals' oxides. It orders only 24 of 35 clear pairs of films rightly, and wrongly makes nitride faster than silica in dilute HF, and Ge slower than Si in H₂O₂.", "H₃O⁺ has to stay beside the bond, and one of its own few waters attacks, so its barrier is probably higher than in a bath. ", "Water's own path also runs in such a bath, so a barrier above water's doesn't mean that this etchant slows the step."], "members": [{"member": "Si(OH)₃–SiH₃", "PBE0-D3(BJ)": 138.2, "r²SCAN-D4": 135.2, "LC-ωPBE-D3(BJ)": 156.0, "CCSD(T)": 154.0, "ωB97M-V in C-PCM": 158.2}, {"member": "Si(OH)₃–GeH₃", "PBE0-D3(BJ)": 123.5, "r²SCAN-D4": 117.4, "LC-ωPBE-D3(BJ)": 141.4, "ωB97M-V in C-PCM": 141.5}, {"member": "Ge(OH)₃–SiH₃", "ωB97M-V": 231.9, "PBE0-D3(BJ)": 220.7, "r²SCAN-D4": 208.5, "LC-ωPBE-D3(BJ)": 237.6, "ωB97M-V in C-PCM": 229.7}, {"member": "Ge(OH)₃–GeH₃", "ωB97M-V": 208.1, "PBE0-D3(BJ)": 201.0, "r²SCAN-D4": 195.0, "LC-ωPBE-D3(BJ)": 222.9, "ωB97M-V in C-PCM": 235.2}]}]}